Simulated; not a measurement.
{"series": "added HCl, on AlN(10-10), with one NH₂ on each top Al and one H on each top N", "what_changes": "the coverage", "about": "These values are gathered from the members' own records, and the series may have further members that aren't given here. A pair of members is compared in the methods that have both. The methods disagree on it if two put it in opposite orders, each by more than any stated margin, and it's otherwise too close to tell if one is within that margin. Signs are counted likewise. A percentage is null where the mean size is within the margin. Agreement between methods doesn't show that they're right.", "quantities": [{"quantity": "the mean energy of HCl(g) → HCl(surface, split or whole), in eV", "methods_and_checks": ["r²SCAN+rVV10, on the lowest structures that a search on learned potentials and DFT's relaxations found. A mean or a change counts from the starting surface. RPBE, rev-vdW-DF2 and HSE06 are single points on the r²SCAN+rVV10 structures and lattice, and of those only rev-vdW-DF2 has dispersion. The cell keeps the untreated lattice, so a modified layer can be strained. Energies have no zero-point, thermal or spin–orbit terms, and none is a barrier. These values haven't been checked against measurements."], "members": [{"member": "1.1 per nm², or 1/6 for each (1×1) cell of the unreconstructed face", "note": "The added atoms lie on the surface, and break none of its back bonds. Still whole: 0 of the 1 HCl. Formed, and still on the surface: 2 NH₃ (2 bonded to an atom of the surface).", "r²SCAN+rVV10": -1.59, "RPBE": -1.1, "rev-vdW-DF2": -1.48, "HSE06": -1.35}, {"member": "2.2 per nm², or 1/3 for each (1×1) cell of the unreconstructed face", "note": "The added atoms lie on the surface, and break none of its back bonds. Still whole: 0 of the 2 HCl. Formed, and still on the surface: 3 NH₃ (3 bonded to an atom of the surface).", "r²SCAN+rVV10": -1.69, "RPBE": -1.07, "rev-vdW-DF2": -1.57, "HSE06": -1.42}, {"member": "4.3 per nm², or 2/3 for each (1×1) cell of the unreconstructed face", "note": "The added atoms lie on the surface, and break none of its back bonds. Still whole: 0 of the 4 HCl. Formed, and still on the surface: 5 NH₃ (4 bonded to an atom of the surface).", "r²SCAN+rVV10": -1.57, "RPBE": -0.98, "rev-vdW-DF2": -1.47, "HSE06": -1.3}, {"member": "6.5 per nm², or 1 for each (1×1) cell of the unreconstructed face", "note": "The added atoms lie on the surface, and break none of its back bonds. Still whole: 0 of the 6 HCl. Formed, and still on the surface: 3 NH₃ (2 bonded to an atom of the surface) and 2 NH₄⁺.", "r²SCAN+rVV10": -1.48, "RPBE": -1.05, "rev-vdW-DF2": -1.39, "HSE06": -1.28}, {"member": "8.6 per nm², or 4/3 for each (1×1) cell of the unreconstructed face", "note": "Back bonds broken in the cell: 6 (2 of them to the starting surface's bridging OH, NHₓ or F). Added atoms that lie beneath a neighbour, other than H on N, O or a halogen: 4. Atoms other than H, N, O, S and halogens that lie over 1.2 Å from the starting places that they best match: 2 Al (up to 4.7 Å; 2 lifted by over 1.5 Å, and at most 3.6). Still whole: 0 of the 8 HCl. New bonds to the starting surface's terminal groups aren't counted, though those can take part. Formed, and still on the surface: 4 NH₃ (4 bonded to an atom of the surface).", "r²SCAN+rVV10": -1.49, "RPBE": -0.94, "rev-vdW-DF2": -1.36, "HSE06": -1.25}], "agreement": {"margin": 0.03, "all methods": {"on_each_member's_sign": {"agree": 5, "disagree": 0}, "on_each_pair's_order": {"agree": 5, "disagree": 1, "too_close_to_tell": 4}}, "RPBE against r²SCAN+rVV10": {"on_each_member's_sign": {"agree": 5, "disagree": 0}, "on_each_pair's_order": {"agree": 5, "disagree": 1, "too_close_to_tell": 4}, "mean_difference": 0.536, "mean_absolute_difference_as_percent_of_the_mean_size": 34.3, "mean_absolute_difference_in_changes_between_members_as_percent_of_their_mean_size": 92.3}, "rev-vdW-DF2 against r²SCAN+rVV10": {"on_each_member's_sign": {"agree": 5, "disagree": 0}, "on_each_pair's_order": {"agree": 8, "disagree": 0, "too_close_to_tell": 2}, "mean_difference": 0.11, "mean_absolute_difference_as_percent_of_the_mean_size": 7.0, "mean_absolute_difference_in_changes_between_members_as_percent_of_their_mean_size": 19.2}, "HSE06 against r²SCAN+rVV10": {"on_each_member's_sign": {"agree": 5, "disagree": 0}, "on_each_pair's_order": {"agree": 7, "disagree": 0, "too_close_to_tell": 3}, "mean_difference": 0.244, "mean_absolute_difference_as_percent_of_the_mean_size": 15.6, "mean_absolute_difference_in_changes_between_members_as_percent_of_their_mean_size": 32.7}}}, {"quantity": "the rise of the vacuum level over the slab's inside, in eV", "methods_and_checks": [{"for": ["1.1 per nm², or 1/6 for each (1×1) cell of the unreconstructed face", "2.2 per nm², or 1/3 for each (1×1) cell of the unreconstructed face", "4.3 per nm², or 2/3 for each (1×1) cell of the unreconstructed face", "6.5 per nm², or 1 for each (1×1) cell of the unreconstructed face"], "about": "r²SCAN+rVV10, on the lowest structures that a search on learned potentials and DFT's relaxations found. A mean or a change counts from the starting surface. RPBE, rev-vdW-DF2 and HSE06 are single points on the r²SCAN+rVV10 structures and lattice, and of those only rev-vdW-DF2 has dispersion. The cell keeps the untreated lattice, so a modified layer can be strained. Energies have no zero-point, thermal or spin–orbit terms, and none is a barrier. These values haven't been checked against measurements."}, {"for": ["8.6 per nm², or 4/3 for each (1×1) cell of the unreconstructed face"], "about": "r²SCAN+rVV10, on the lowest structures that a search on learned potentials and DFT's relaxations found. A mean or a change counts from the starting surface. RPBE, rev-vdW-DF2 and HSE06 are single points on the r²SCAN+rVV10 structures and lattice, and of those only rev-vdW-DF2 has dispersion. The cell keeps the untreated lattice, so a modified layer can be strained. Energies have no zero-point, thermal or spin–orbit terms, and none is a barrier. These values haven't been checked against measurements. A rebuilt layer's shift of levels depends on the structure that its search ended in, which all the methods share. In 76 such layers a second search moved it by a mean 22% (0.24 eV) in r²SCAN+rVV10, and by up to 2 eV, with a change of sign. It moved 78 plain overlayers' shifts by a mean 4%, and seven of those by 0.05 to 0.5 eV."}], "members": [{"member": "1.1 per nm², or 1/6 for each (1×1) cell of the unreconstructed face", "r²SCAN+rVV10": 0.44, "RPBE": 0.44, "rev-vdW-DF2": 0.44, "HSE06": 0.45}, {"member": "2.2 per nm², or 1/3 for each (1×1) cell of the unreconstructed face", "r²SCAN+rVV10": 1.23, "RPBE": 1.22, "rev-vdW-DF2": 1.21, "HSE06": 1.26}, {"member": "4.3 per nm², or 2/3 for each (1×1) cell of the unreconstructed face", "r²SCAN+rVV10": 1.69, "RPBE": 1.66, "rev-vdW-DF2": 1.63, "HSE06": 1.74}, {"member": "6.5 per nm², or 1 for each (1×1) cell of the unreconstructed face", "r²SCAN+rVV10": 0.79, "RPBE": 0.79, "rev-vdW-DF2": 0.76, "HSE06": 0.83}, {"member": "8.6 per nm², or 4/3 for each (1×1) cell of the unreconstructed face", "r²SCAN+rVV10": 1.14, "RPBE": 1.12, "rev-vdW-DF2": 1.1, "HSE06": 1.17}], "agreement": {"margin": 0.03, "all methods": {"on_each_member's_sign": {"agree": 5, "disagree": 0}, "on_each_pair's_order": {"agree": 10, "disagree": 0}}, "RPBE against r²SCAN+rVV10": {"on_each_member's_sign": {"agree": 5, "disagree": 0}, "on_each_pair's_order": {"agree": 10, "disagree": 0}, "mean_difference": -0.012, "mean_absolute_difference_as_percent_of_the_mean_size": 1.1, "mean_absolute_difference_in_changes_between_members_as_percent_of_their_mean_size": 2.7}, "rev-vdW-DF2 against r²SCAN+rVV10": {"on_each_member's_sign": {"agree": 5, "disagree": 0}, "on_each_pair's_order": {"agree": 10, "disagree": 0}, "mean_difference": -0.03, "mean_absolute_difference_as_percent_of_the_mean_size": 2.8, "mean_absolute_difference_in_changes_between_members_as_percent_of_their_mean_size": 4.8}, "HSE06 against r²SCAN+rVV10": {"on_each_member's_sign": {"agree": 5, "disagree": 0}, "on_each_pair's_order": {"agree": 10, "disagree": 0}, "mean_difference": 0.032, "mean_absolute_difference_as_percent_of_the_mean_size": 3.0, "mean_absolute_difference_in_changes_between_members_as_percent_of_their_mean_size": 3.1}}}, {"quantity": "the energy to take off NH₃(g), in eV", "methods_and_checks": ["r²SCAN+rVV10. Each value is one local removal from the lowest structure that a search found, with ligands from within 5 Å. What stays behind was only relaxed, so a value is an upper bound, and can jump by several eV between members with the atom that was within reach and how well its hole heals. All the methods share those structures, so their agreement doesn't make such a jump a trend in etching. None has been checked against a measurement. RPBE, rev-vdW-DF2 and HSE06 are single points on the r²SCAN+rVV10 structures and lattice, and of those only rev-vdW-DF2 has dispersion. The cell keeps the untreated lattice, so a modified layer can be strained. Energies have no zero-point, thermal or spin–orbit terms, and none is a barrier."], "members": [{"member": "1.1 per nm², or 1/6 for each (1×1) cell of the unreconstructed face", "note": "Bonds cut: 1 Al–N. It had 3 of its 3 ligands already. With the rest in its lowest known form it would be 0.55 eV in r²SCAN+rVV10.", "r²SCAN+rVV10": 0.67, "RPBE": 0.13, "rev-vdW-DF2": 0.58, "HSE06": 0.4}, {"member": "2.2 per nm², or 1/3 for each (1×1) cell of the unreconstructed face", "note": "Bonds cut: 1 Al–N. It had 3 of its 3 ligands already.", "r²SCAN+rVV10": 0.87, "RPBE": 0.23, "rev-vdW-DF2": 0.8, "HSE06": 0.6}, {"member": "4.3 per nm², or 2/3 for each (1×1) cell of the unreconstructed face", "note": "Bonds cut: 1 Al–N and 1 N–H. It had 2 of its 3 ligands, and took 1 from other atoms.", "r²SCAN+rVV10": 0.59, "RPBE": 0.01, "rev-vdW-DF2": 0.55, "HSE06": 0.33}, {"member": "6.5 per nm², or 1 for each (1×1) cell of the unreconstructed face", "note": "Bonds cut: none. It had 3 of its 3 ligands already.", "r²SCAN+rVV10": 0.72, "RPBE": 0.15, "rev-vdW-DF2": 0.66, "HSE06": 0.42}, {"member": "8.6 per nm², or 4/3 for each (1×1) cell of the unreconstructed face", "note": "Bonds cut: 1 Al–N. It had 3 of its 3 ligands already. With the rest in its lowest known form it would be 1.12 eV in r²SCAN+rVV10.", "r²SCAN+rVV10": 1.38, "RPBE": 0.6, "rev-vdW-DF2": 1.24, "HSE06": 1.06}], "agreement": {"margin": 0.03, "all methods": {"on_each_member's_sign": {"agree": 4, "disagree": 0, "too_close_to_tell": 1}, "on_each_pair's_order": {"agree": 8, "disagree": 0, "too_close_to_tell": 2}}, "RPBE against r²SCAN+rVV10": {"on_each_member's_sign": {"agree": 4, "disagree": 0, "too_close_to_tell": 1}, "on_each_pair's_order": {"agree": 9, "disagree": 0, "too_close_to_tell": 1}, "mean_difference": -0.622, "mean_absolute_difference_as_percent_of_the_mean_size": 73.5, "mean_absolute_difference_in_changes_between_members_as_percent_of_their_mean_size": 30.9}, "rev-vdW-DF2 against r²SCAN+rVV10": {"on_each_member's_sign": {"agree": 5, "disagree": 0}, "on_each_pair's_order": {"agree": 9, "disagree": 0, "too_close_to_tell": 1}, "mean_difference": -0.08, "mean_absolute_difference_as_percent_of_the_mean_size": 9.5, "mean_absolute_difference_in_changes_between_members_as_percent_of_their_mean_size": 12.9}, "HSE06 against r²SCAN+rVV10": {"on_each_member's_sign": {"agree": 5, "disagree": 0}, "on_each_pair's_order": {"agree": 9, "disagree": 0, "too_close_to_tell": 1}, "mean_difference": -0.284, "mean_absolute_difference_as_percent_of_the_mean_size": 33.6, "mean_absolute_difference_in_changes_between_members_as_percent_of_their_mean_size": 8.4}}}, {"quantity": "the energy to take off AlCl₃(g), in eV", "methods_and_checks": ["r²SCAN+rVV10. Each value is one local removal from the lowest structure that a search found, with ligands from within 5 Å. What stays behind was only relaxed, so a value is an upper bound, and can jump by several eV between members with the atom that was within reach and how well its hole heals. All the methods share those structures, so their agreement doesn't make such a jump a trend in etching. None has been checked against a measurement. RPBE, rev-vdW-DF2 and HSE06 are single points on the r²SCAN+rVV10 structures and lattice, and of those only rev-vdW-DF2 has dispersion. The cell keeps the untreated lattice, so a modified layer can be strained. Energies have no zero-point, thermal or spin–orbit terms, and none is a barrier."], "members": [{"member": "4.3 per nm², or 2/3 for each (1×1) cell of the unreconstructed face", "note": "Bonds cut: 4 Al–N. It had none of its 3 ligands, and took 3 from other atoms. With the rest in its lowest known form it would be 4.63 eV in r²SCAN+rVV10.", "r²SCAN+rVV10": 5.62, "RPBE": 3.39, "rev-vdW-DF2": 5.25, "HSE06": 4.72}, {"member": "6.5 per nm², or 1 for each (1×1) cell of the unreconstructed face", "note": "Bonds cut: 4 Al–N and 1 Al–Cl. It had none of its 3 ligands, and took 3 from other atoms.", "r²SCAN+rVV10": 3.85, "RPBE": 2.46, "rev-vdW-DF2": 3.65, "HSE06": 3.28}, {"member": "8.6 per nm², or 4/3 for each (1×1) cell of the unreconstructed face", "note": "Bonds cut: 3 Al–N. It had 3 of its 3 ligands already.", "r²SCAN+rVV10": 3.92, "RPBE": 1.46, "rev-vdW-DF2": 3.5, "HSE06": 2.87}], "agreement": {"margin": 0.03, "all methods": {"on_each_member's_sign": {"agree": 3, "disagree": 0}, "on_each_pair's_order": {"agree": 2, "disagree": 1}}, "RPBE against r²SCAN+rVV10": {"on_each_member's_sign": {"agree": 3, "disagree": 0}, "on_each_pair's_order": {"agree": 2, "disagree": 1}, "mean_difference": -2.03, "mean_absolute_difference_as_percent_of_the_mean_size": 45.4, "mean_absolute_difference_in_changes_between_members_as_percent_of_their_mean_size": 60.5}, "rev-vdW-DF2 against r²SCAN+rVV10": {"on_each_member's_sign": {"agree": 3, "disagree": 0}, "on_each_pair's_order": {"agree": 2, "disagree": 1}, "mean_difference": -0.33, "mean_absolute_difference_as_percent_of_the_mean_size": 7.4, "mean_absolute_difference_in_changes_between_members_as_percent_of_their_mean_size": 12.4}, "HSE06 against r²SCAN+rVV10": {"on_each_member's_sign": {"agree": 3, "disagree": 0}, "on_each_pair's_order": {"agree": 2, "disagree": 1}, "mean_difference": -0.84, "mean_absolute_difference_as_percent_of_the_mean_size": 18.8, "mean_absolute_difference_in_changes_between_members_as_percent_of_their_mean_size": 27.1}}}]}